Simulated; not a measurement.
{"series": "Selective deposition: Hf(NMe₂)₄ [tetrakis(dimethylamido)hafnium] on a layer of SiMe(NMe₂)₃ [tris(dimethylamino)(methyl)silane] on each surface", "what_changes": "the surface", "about": "These values are gathered from the members' own records, and the series may have further members that aren't given here. A pair of members is compared in the methods that have both. The methods disagree on it if two put it in opposite orders, each by more than any stated margin, and it's otherwise too close to tell if one is within that margin. Signs are counted likewise. A percentage is null where the mean size is within the margin. Agreement between methods doesn't show that they're right.", "quantities": [{"quantity": "the whole precursor's adsorption energy on the full layer, in eV", "methods_and_checks": ["Plane-wave PAW DFT on slabs in the DFT code. Learned potentials proposed the structures, r²SCAN+rVV10 converged them, and any other method is a single point on those. Energies have no zero-point terms. Each member has the fastest of its searched reactions, by transition-state theory at 250 °C and 10 Pa, so the sort can change along the series. A product can fall back until its by-product leaves, or until a further step uses it up, which is assumed to take a second. An H atom that splits off an arriving molecule on a metal is assumed not to return. The layer is one packing in a small periodic cell, on an ideal slab, and a missing molecule repeats in every cell. A real layer has a range of gaps, and boundaries and dirt, and can spread aside to make room. A co-reactant can also change it, as by hydrolysing a silane's remaining ligands. So these numbers don't say whether a real film grows. No barrier in a layer has been checked against a measurement. Forty cases on layers were searched again, from another seed and with twice the effort. In r²SCAN+rVV10, 76 bound states moved by 0.06 eV on average (5% of the binding), and three were lower by 0.2 to 0.9 eV. 126 reactions' tops moved by 0.15 eV (13% of their mean distance from the gas's level): 12 were lower by 0.2 to 1.3 eV, and 14 higher by 0.2 to 1.0. So the fastest rate at 250 °C moved over a hundredfold on 17 of 75 faces. Both searches share their potentials and their rules for sites, and can miss the same path. These are calculated steps on ideal slabs, and no forecast of whether or where a film grows, even where the methods agree. A rule that we built on such steps called 22 of 50 published cases of selective deposition rightly (44%), where always saying “no selectivity” gets 25."], "members": [{"member": "amorphous SiO₂ with 4.1 OH per nm²", "r²SCAN+rVV10": -0.95, "rev-vdW-DF2": -0.82, "optB88-vdW": -1.23, "HSE06-D3(BJ)": -0.99, "ωB97M-V": -1.05}, {"member": "bare W(110)", "r²SCAN+rVV10": -0.93, "rev-vdW-DF2": -0.8, "optB88-vdW": -1.08}], "agreement": {"margin": 0.1, "all methods": {"on_each_member's_sign": {"agree": 2, "disagree": 0}, "on_each_pair's_order": {"agree": 0, "disagree": 0, "too_close_to_tell": 1}}, "rev-vdW-DF2 against r²SCAN+rVV10": {"on_each_member's_sign": {"agree": 2, "disagree": 0}, "on_each_pair's_order": {"agree": 0, "disagree": 0, "too_close_to_tell": 1}, "mean_difference": 0.13, "mean_absolute_difference_as_percent_of_the_mean_size": 13.8, "mean_absolute_difference_in_changes_between_members_as_percent_of_their_mean_size": null}, "optB88-vdW against r²SCAN+rVV10": {"on_each_member's_sign": {"agree": 2, "disagree": 0}, "on_each_pair's_order": {"agree": 0, "disagree": 0, "too_close_to_tell": 1}, "mean_difference": -0.215, "mean_absolute_difference_as_percent_of_the_mean_size": 22.9, "mean_absolute_difference_in_changes_between_members_as_percent_of_their_mean_size": null}}}, {"quantity": "the energy of the fastest reaction's top on the full layer, from the reactants, in eV", "methods_and_checks": ["Plane-wave PAW DFT on slabs in the DFT code. Learned potentials proposed the structures, r²SCAN+rVV10 converged them, and any other method is a single point on those. Energies have no zero-point terms. Each member has the fastest of its searched reactions, by transition-state theory at 250 °C and 10 Pa, so the sort can change along the series. A product can fall back until its by-product leaves, or until a further step uses it up, which is assumed to take a second. An H atom that splits off an arriving molecule on a metal is assumed not to return. The layer is one packing in a small periodic cell, on an ideal slab, and a missing molecule repeats in every cell. A real layer has a range of gaps, and boundaries and dirt, and can spread aside to make room. A co-reactant can also change it, as by hydrolysing a silane's remaining ligands. So these numbers don't say whether a real film grows. No barrier in a layer has been checked against a measurement. Forty cases on layers were searched again, from another seed and with twice the effort. In r²SCAN+rVV10, 76 bound states moved by 0.06 eV on average (5% of the binding), and three were lower by 0.2 to 0.9 eV. 126 reactions' tops moved by 0.15 eV (13% of their mean distance from the gas's level): 12 were lower by 0.2 to 1.3 eV, and 14 higher by 0.2 to 1.0. So the fastest rate at 250 °C moved over a hundredfold on 17 of 75 faces. Both searches share their potentials and their rules for sites, and can miss the same path. These are calculated steps on ideal slabs, and no forecast of whether or where a film grows, even where the methods agree. A rule that we built on such steps called 22 of 50 published cases of selective deposition rightly (44%), where always saying “no selectivity” gets 25."], "members": [{"member": "amorphous SiO₂ with 4.1 OH per nm²", "note": "O–H* + Hf(NMe₂)₄ → O–Hf(NMe₂)₃* + HNMe₂.", "r²SCAN+rVV10": -0.46, "rev-vdW-DF2": -0.24, "optB88-vdW": -0.69, "HSE06-D3(BJ)": -0.43, "ωB97M-V": -0.61}, {"member": "bare W(110)", "note": "Hf(NMe₂)₄ → C₈H₂₃HfN₄* + H*, by C–H scission. Its product has a HfC₈H₂₃N₄ with no bond to the face or the layer. Whether that would stay wasn't calculated. Somewhere on its path inhibitors have moved across the face, with no barrier calculated for that.", "r²SCAN+rVV10": 0.87, "rev-vdW-DF2": 1.07, "optB88-vdW": 0.86}], "agreement": {"margin": 0.1, "all methods": {"on_each_member's_sign": {"agree": 2, "disagree": 0}, "on_each_pair's_order": {"agree": 1, "disagree": 0}}, "rev-vdW-DF2 against r²SCAN+rVV10": {"on_each_member's_sign": {"agree": 2, "disagree": 0}, "on_each_pair's_order": {"agree": 1, "disagree": 0}, "mean_difference": 0.21, "mean_absolute_difference_as_percent_of_the_mean_size": 31.6, "mean_absolute_difference_in_changes_between_members_as_percent_of_their_mean_size": 1.5}, "optB88-vdW against r²SCAN+rVV10": {"on_each_member's_sign": {"agree": 2, "disagree": 0}, "on_each_pair's_order": {"agree": 1, "disagree": 0}, "mean_difference": -0.12, "mean_absolute_difference_as_percent_of_the_mean_size": 18.0, "mean_absolute_difference_in_changes_between_members_as_percent_of_their_mean_size": 16.5}}}, {"quantity": "the whole precursor's adsorption energy on the layer with one molecule missing, in eV", "methods_and_checks": ["Plane-wave PAW DFT on slabs in the DFT code. Learned potentials proposed the structures, r²SCAN+rVV10 converged them, and any other method is a single point on those. Energies have no zero-point terms. Each member has the fastest of its searched reactions, by transition-state theory at 250 °C and 10 Pa, so the sort can change along the series. A product can fall back until its by-product leaves, or until a further step uses it up, which is assumed to take a second. An H atom that splits off an arriving molecule on a metal is assumed not to return. The layer is one packing in a small periodic cell, on an ideal slab, and a missing molecule repeats in every cell. A real layer has a range of gaps, and boundaries and dirt, and can spread aside to make room. A co-reactant can also change it, as by hydrolysing a silane's remaining ligands. So these numbers don't say whether a real film grows. No barrier in a layer has been checked against a measurement. Forty cases on layers were searched again, from another seed and with twice the effort. In r²SCAN+rVV10, 76 bound states moved by 0.06 eV on average (5% of the binding), and three were lower by 0.2 to 0.9 eV. 126 reactions' tops moved by 0.15 eV (13% of their mean distance from the gas's level): 12 were lower by 0.2 to 1.3 eV, and 14 higher by 0.2 to 1.0. So the fastest rate at 250 °C moved over a hundredfold on 17 of 75 faces. Both searches share their potentials and their rules for sites, and can miss the same path. These are calculated steps on ideal slabs, and no forecast of whether or where a film grows, even where the methods agree. A rule that we built on such steps called 22 of 50 published cases of selective deposition rightly (44%), where always saying “no selectivity” gets 25."], "members": [{"member": "amorphous SiO₂ with 4.1 OH per nm²", "r²SCAN+rVV10": -1.25, "rev-vdW-DF2": -1.13, "optB88-vdW": -1.58, "HSE06-D3(BJ)": -1.33, "ωB97M-V": -1.26}, {"member": "bare W(110)", "r²SCAN+rVV10": -2.25, "rev-vdW-DF2": -1.65, "optB88-vdW": -1.7}], "agreement": {"margin": 0.1, "all methods": {"on_each_member's_sign": {"agree": 2, "disagree": 0}, "on_each_pair's_order": {"agree": 1, "disagree": 0}}, "rev-vdW-DF2 against r²SCAN+rVV10": {"on_each_member's_sign": {"agree": 2, "disagree": 0}, "on_each_pair's_order": {"agree": 1, "disagree": 0}, "mean_difference": 0.36, "mean_absolute_difference_as_percent_of_the_mean_size": 20.6, "mean_absolute_difference_in_changes_between_members_as_percent_of_their_mean_size": 48.0}, "optB88-vdW against r²SCAN+rVV10": {"on_each_member's_sign": {"agree": 2, "disagree": 0}, "on_each_pair's_order": {"agree": 1, "disagree": 0}, "mean_difference": 0.11, "mean_absolute_difference_as_percent_of_the_mean_size": 25.1, "mean_absolute_difference_in_changes_between_members_as_percent_of_their_mean_size": 88.0}}}]}